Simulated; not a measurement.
{"formula": "TiTa3Mn8", "space_group": "P3m1", "property": "magnetic ground state among collinear orders", "method": {"name": "r²SCAN", "program": "dft", "known_error": "On metals of V to Ni other than oxides and halides in our tests, it told rightly whether a magnet has a net moment or is an antiferromagnet in 82 of 96, made strong magnets' net moments 14% too large on average, and gave moments to 13 of 22 that have no magnetic order. Its competing phases and elements may have used any of our builds. Put on one zero, their energies agreed within 0.13 meV per atom in nine of ten, but about one magnetic run in fifty ended in another state."}, "notes": ["The moments are spins alone, and a site's is that within a sphere whose radius is about 0.4 of its atom's shortest bond.", "A label such as Ta1 counts that element's sites, in the structure's order.", "The values with spin–orbit coupling rest on a further run, with no atom moved and the spins started along c. All the others leave it out.", "Plain r²SCAN's moments in the antiferromagnetic metals that we tested were about right where the measured ones are large, but 1 to 2 μB too high where those are about 2 μB or less. Plain r²SCAN also gives moments, small or large, to many metals that have no magnetic order."], "caution": "Some of these results are doubtful; see the notes after them.", "structure": {"cell": {"a": 4.969, "c": 7.961}, "sites": [["Ti", "1a", 0, 0, 0], ["Ta", "1a", 0, 0, 0.363], ["Ta", "1b", "1/3", "2/3", 0.5], ["Ta", "1b", "1/3", "2/3", 0.8618], ["Mn", "1c", "2/3", "1/3", 0.4313], ["Mn", "1c", "2/3", "1/3", 0.9321], ["Mn", "3d", 0.4949, 0.5051, 0.1804], ["Mn", "3d", 0.8381, 0.1619, 0.6823]], "relaxed_in": "r²SCAN", "starting_structure": "a guess, made by putting other elements into another crystal's structure, and relaxing or resizing it with learned potentials"}, "values": {"magnetic_order": "antiferromagnetic", "kind_of_order_is_decided_in_this_method": true, "net_moment_μB_per_formula_unit": 0.0, "site_moments_μB": {"Ti": [0.24, -0.24], "Ta1": [0.08, -0.08], "Ta3": [0.14, -0.14], "Mn1": [2.62, -2.62], "Mn2": [2.67, -2.67], "Mn3": [2.75, -2.75], "Mn4": [2.77, -2.77, 2.73, -2.73]}, "with_spin_orbit": {"sizes_of_spin_moments_μB": {"Ti": 0.24, "Mn": {"from": 2.63, "to": 2.76}}}, "without_it_on_the_same_k_points": {"sizes_of_spin_moments_μB": {"Ti": 0.24, "Mn": {"from": 2.63, "to": 2.77}}}, "list_of_orders": [{"order": "the ground state's order (spins opposed in 2/3 of the Mn4–Mn4 pairs at 2.39 Å, all of the Mn2–Mn4 pairs at 2.47 Å and 2/3 of the Mn4–Ti pairs at 2.86 Å)", "energy_meV_per_magnetic_atom": -106}, {"order": "spins opposed in none of the Mn4–Mn4 pairs at 2.39 Å, all of the Mn2–Mn4 pairs at 2.47 Å and all of the Mn4–Ti pairs at 2.86 Å (0.7 μB on Ti)", "energy_meV_per_magnetic_atom": -55}, {"order": "spins opposed in 2/3 of the Mn4–Mn4 pairs at 2.39 Å, 2/3 of the Mn2–Mn4 pairs at 2.47 Å and 1/3 of the Mn4–Ti pairs at 2.86 Å (0.4 μB on Ti)", "energy_meV_per_magnetic_atom": -55}, {"order": "spins opposed in none of the Mn4–Mn4 pairs at 2.39 Å, none of the Mn2–Mn4 pairs at 2.47 Å and all of the Mn4–Ti pairs at 2.86 Å (0.9 μB on Ti and 0.5 to 2.2 μB on Mn)", "energy_meV_per_magnetic_atom": 0}]}, "ground_state": {"method": "r²SCAN", "program": "dft", "energy_above_hull_meV_per_atom": 3}, "notes_on_the_results": {"notes": ["By their coarse meshes of k-points, the list's energies can be several meV off.", "Spins are opposed in 2/3 of the Mn3–Mn3 pairs at 2.41 Å and in 2/3 of the Mn4–Mn4 pairs at 2.41 Å.", "This is the lowest state found from 69 collinear starts. The list's distances and energies, per Mn, are from rougher runs with fewer k-points, on one structure close to the final one. With the two compared states relaxed and with the full k-points, this state lies 84 meV per Mn below the state that parallel spins led to. Some spins of a parallel start turned over by themselves, so there is no relaxed parallel state to compare with. The list leaves out further states, from −55 up.", "By our own fit to the orders' energies, the couplings compete. So a non-collinear order, which this search leaves out, may be lower.", "In its magnetic order, a distortion strains the crystal by up to 1.3% and shifts atoms by up to 0.08 Å, which is averaged out in the structure that is given."]}}